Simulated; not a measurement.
{"series": "Ordered monolayers: R–SH → RS* + H*; bare GaN(10-10); 2.03 molecules per nm²", "what_changes": "the tail", "about": "These values are gathered from the members' own records, and the series may have further members that aren't given here. A pair of members is compared in the methods that have both. The methods disagree on it if two put it in opposite orders, each by more than any stated margin, and it's otherwise too close to tell if one is within that margin. Signs are counted likewise. A percentage is null where the mean size is within the margin. Agreement between methods doesn't show that they're right.", "quantities": [{"quantity": "the energy of the equation, per molecule, in eV", "methods_and_checks": ["Plane-wave PAW DFT in VASP 6.6.1, at 0 K with no vibrations. rev-vdW-DF2 relaxed the structures, and r²SCAN+rVV10, optB88-vdW and BEEF-vdW are single points on those. These calculations missed our marks against measured monolayers, as their changes of work function are off by 69 to 87%, mostly too negative, and their energies are unchecked. A second, harder search of 55 random layers found a packing over 0.1 eV lower for 3 of them, by up to 0.3 eV (16%). It moved their changes of work function, which depend strongly on the packing, by about 0.14 eV (12%) on average, and by up to 1.6 eV."], "members": [{"member": "R = 1H,1H,2H,2H-perfluorohexyl", "rev-vdW-DF2": -3.17, "r²SCAN+rVV10": -3.5, "optB88-vdW": -3.5, "BEEF-vdW": -2.99}, {"member": "R = 1H,1H,2H,2H-perfluorodecyl", "rev-vdW-DF2": -3.41, "r²SCAN+rVV10": -3.85, "optB88-vdW": -3.96, "BEEF-vdW": -3.25}], "agreement": {"margin": 0.1, "all methods": {"on_each_member's_sign": {"agree": 2, "disagree": 0}, "on_each_pair's_order": {"agree": 1, "disagree": 0}}, "r²SCAN+rVV10 against rev-vdW-DF2": {"on_each_member's_sign": {"agree": 2, "disagree": 0}, "on_each_pair's_order": {"agree": 1, "disagree": 0}, "mean_difference": -0.385, "mean_absolute_difference_as_percent_of_the_mean_size": 11.7, "mean_absolute_difference_in_changes_between_members_as_percent_of_their_mean_size": 45.8}, "optB88-vdW against rev-vdW-DF2": {"on_each_member's_sign": {"agree": 2, "disagree": 0}, "on_each_pair's_order": {"agree": 1, "disagree": 0}, "mean_difference": -0.44, "mean_absolute_difference_as_percent_of_the_mean_size": 13.4, "mean_absolute_difference_in_changes_between_members_as_percent_of_their_mean_size": 91.7}, "BEEF-vdW against rev-vdW-DF2": {"on_each_member's_sign": {"agree": 2, "disagree": 0}, "on_each_pair's_order": {"agree": 1, "disagree": 0}, "mean_difference": 0.17, "mean_absolute_difference_as_percent_of_the_mean_size": 5.2, "mean_absolute_difference_in_changes_between_members_as_percent_of_their_mean_size": 8.3}}}, {"quantity": "the change of work function, in eV", "methods_and_checks": ["Plane-wave PAW DFT in VASP 6.6.1, at 0 K with no vibrations. rev-vdW-DF2 relaxed the structures, and r²SCAN+rVV10, optB88-vdW and BEEF-vdW are single points on those. These calculations missed our marks against measured monolayers, as their changes of work function are off by 69 to 87%, mostly too negative, and their energies are unchecked. A second, harder search of 55 random layers found a packing over 0.1 eV lower for 3 of them, by up to 0.3 eV (16%). It moved their changes of work function, which depend strongly on the packing, by about 0.14 eV (12%) on average, and by up to 1.6 eV."], "members": [{"member": "R = 1H,1H,2H,2H-perfluorohexyl", "rev-vdW-DF2": 0.62, "r²SCAN+rVV10": 0.67, "optB88-vdW": 0.63, "BEEF-vdW": 0.7}, {"member": "R = 1H,1H,2H,2H-perfluorodecyl", "rev-vdW-DF2": 0.15, "r²SCAN+rVV10": 0.21, "optB88-vdW": 0.16, "BEEF-vdW": 0.23}], "agreement": {"margin": 0.3, "all methods": {"on_each_member's_sign": {"agree": 1, "disagree": 0, "too_close_to_tell": 1}, "on_each_pair's_order": {"agree": 1, "disagree": 0}}, "r²SCAN+rVV10 against rev-vdW-DF2": {"on_each_member's_sign": {"agree": 1, "disagree": 0, "too_close_to_tell": 1}, "on_each_pair's_order": {"agree": 1, "disagree": 0}, "mean_difference": 0.055, "mean_absolute_difference_as_percent_of_the_mean_size": 14.3, "mean_absolute_difference_in_changes_between_members_as_percent_of_their_mean_size": 2.1}, "optB88-vdW against rev-vdW-DF2": {"on_each_member's_sign": {"agree": 1, "disagree": 0, "too_close_to_tell": 1}, "on_each_pair's_order": {"agree": 1, "disagree": 0}, "mean_difference": 0.01, "mean_absolute_difference_as_percent_of_the_mean_size": 2.6, "mean_absolute_difference_in_changes_between_members_as_percent_of_their_mean_size": 0.0}, "BEEF-vdW against rev-vdW-DF2": {"on_each_member's_sign": {"agree": 1, "disagree": 0, "too_close_to_tell": 1}, "on_each_pair's_order": {"agree": 1, "disagree": 0}, "mean_difference": 0.08, "mean_absolute_difference_as_percent_of_the_mean_size": 20.8, "mean_absolute_difference_in_changes_between_members_as_percent_of_their_mean_size": 0.0}}}]}